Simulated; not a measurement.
{"reaction": "Ti(N(CH3)2)3Cp + AlH3 → TiH(N(CH3)2)3 + AlH2Cp", "what": "Exchange of ligands in the gas: Cp on Ti changes places with H on the Al of AlH3.", "abbreviations": {"Cp": "cyclopentadienyl, C5H5"}, "about": "One reaction of two uncharged molecules in the gas. The first is a precursor for atomic layer or chemical vapour deposition, a fragment of one or the product of its earlier exchanges, and the other a co-reactant, etchant, by-product or radical that it may meet. Such reactions run where doses overlap, and are only analogues of those on a surface. The reaction was listed by rule, so the same pair may react faster in another way, and its molecules may never have been made. Each is taken as a monomer, though some, such as BH3 and many of Al's, dimerise. Formulas show which atoms are joined, and no multiple bonds.", "method": {"program": "PySCF 2.15.1, in Gaussian basis sets with density fitting. Elements beyond Kr have scalar-relativistic core potentials, and lighter ones no relativity.", "search": "The learned potential OrbMol-v2 searched each molecule's shapes, conformers and spins. It sought the path from random guesses with the bonds half made, and by drawing the free molecules together, and followed each saddle down on both sides. Isomers of one complex are taken to interconvert freely.", "structures": "The lowest few forms of each molecule and the lowest path's saddles were relaxed in ωB97X-D3(BJ), in def2-TZVP with def2-SVP on C and H. So were that path's intermediates, and the reactants' complex and the deepest one where the potential binds them by over 34 kJ/mol, in one whole spin. That functional also gave the harmonic vibrations (by finite differences), the dipoles, the Mayer bond orders and the Hirshfeld charges, whose free atoms are spherical, spin-restricted Hartree–Fock ones.", "energies": "Single points on those structures in def2-TZVPD, with no counterpoise correction. ωB97M-V is the main method, and each molecule has the spin that is lowest in it. Open shells are unrestricted, and so is a singlet saddle, pair's complex or molecule with a partly filled d shell, where ωB97X-D3(BJ) finds that lower. Those states were tested for stability only in that functional, from which the others start. The d⁰ molecules of Cr, Ru and Os were tested too, unless a doubt says otherwise, but are taken as open shells only where all four functionals prefer that by 8 kJ/mol or more, since exact exchange favours it. Other singlet molecules are restricted and untested. r²SCAN has no exact exchange, and usually puts barriers too low. Spin–orbit coupling is left out, but for the levels of free O, OH and halogen atoms, which are from separate first-order PBE0 runs in our DFT code.", "thermal_terms": "Ideal gases at 1 bar, of rigid rotors with unscaled harmonic vibrations, each in one conformer. The entropy of modes under about 100 cm⁻¹ is damped by Grimme's formula. All the methods share these terms.", "rates": "Transition-state theory from the free reactants over each saddle, with Eckart's tunnelling. That is in series with their meeting, as hard spheres 5 Å across, and with the products' parting, by detailed balance with such a meeting (or for a single product, with its falling apart at kT/h). They're forward rates, in the limit of high pressure, with any complex in a steady state. An error of 10 kJ/mol changes one eightfold at 300 °C. The shared entropies' error can be tenfold too, and isn't in the spread."}, "known_errors": ["Against measurements on small molecules, ωB97M-V missed three of our five marks. Its reaction enthalpies are off by 7 kJ/mol on average (8%) in 27 cases with no transition metal, which passed, and by 20 (24%) in 14 with one, which missed. Its 16 rates of abstraction are off threefold on average, which passed. Its 12 other rates are off twentyfold, and their changes between like cases by 106%, which missed. The worst are its only two of transition metals: Ti(NMe2)4 with NH3 is ten million times too slow, for no known reason, and Fe(CO)4 with H2, which changes spin, 20,000 times too fast. Its 20 activation energies are off by 7 kJ/mol (42%), which missed. In that order CCSD(T), which lacks that Ti case, is off by 6%, 16%, elevenfold, eightfold and 21%. Four more cases have no calculated rate. Nearly all the rates are of silanes and germanes, and none is of Mo, W, Ru, Rh or Ir, nor of an exchange between centres, a silylation, an addition to an oxo or a transfer of O.", "In 47 random cases with a rate, most of them small, a separate search from other random starts gave one over ten times higher in 1 (2%), by 300,000 times, and over ten times lower in 2.", "DFT refines only the potential's lowest saddle for a stage, unless that fails. "], "molecules": {"Ti(N(CH3)2)3Cp": {"spin": "singlet", "reacting_bonds": ["Ti–C 2.39 Å, order 0.39; summed over that group's 5 donor atoms, 1.74"], "dipole_D": 0.39, "symmetry_number": 1}, "AlH3": {"spin": "singlet", "reacting_bonds": ["Al–H 1.59 Å, order 0.95"], "charges_e": ["Al +0.49"], "dipole_D": 0.0, "symmetry_number": 6}, "TiH(N(CH3)2)3": {"spin": "singlet", "reacting_bonds": ["Ti–H 1.73 Å, order 0.92"], "dipole_D": 1.98, "symmetry_number": 3}, "AlH2Cp": {"spin": "singlet", "reacting_bonds": ["Al–C 2.23 Å, order 0.35; summed over that group's 5 donor atoms, 1.88"], "charges_e": ["Al +0.40"], "dipole_D": 1.88, "symmetry_number": 1}}, "reaction_enthalpy_at_298_K_kJ_mol": {"ωB97M-V": 58.4, "PW6B95-D3(BJ)": 60.0, "PBE0-D3(BJ)": 55.2, "r²SCAN-D4": 57.5, "range": "4.8 kJ/mol, 8% of their mean size", "signs": "agree"}, "of_which_zero_point_kJ_mol": -0.3, "reaction_entropy_at_298_K_J_mol_K": 44.1, "ωB97M-V_reaction_free_energy_at_1_bar_kJ_mol": {"100 °C": 42.0, "200 °C": 37.7, "300 °C": 33.5, "400 °C": 29.2}, "paths": [{"whole_spin": "singlet", "tries": 360, "path": "The lowest found. A lower one may exist.", "stages": [{"saddle_between": "the reactants' complex and an intermediate with both the old and the new bonds, by descents in DFT", "imaginary_mode_cm-1": "98i", "enthalpy_over_the_free_reactants_at_298_K_kJ_mol": {"ωB97M-V": 10.4, "PW6B95-D3(BJ)": -1.9, "PBE0-D3(BJ)": -1.5, "r²SCAN-D4": -4.1, "range": "14.5 kJ/mol, of values near zero", "signs": "differ"}, "of_which_zero_point_kJ_mol": 9.3, "entropy_at_298_K_J_mol_K": -166.2, "parting": ["Ti–C 2.43 Å, order 0.33; summed over that group's 5 donor atoms, 1.09", "Al–H 1.59 Å, order 0.74"], "forming": ["Ti–H 2.31 Å, order 0.22", "Al–C 2.27 Å, order 0.36; summed over that group's 5 donor atoms, 0.42"], "other_bonds_between_the_two": ["Ti–Al 3.14 Å, order 0.16"], "charge_on_the_first_reactants_atoms_e": 0.2, "structure_Å": "Ti 0.00 0.00 0.00; C -0.68 0.05 2.92; H -1.74 0.12 3.22; H -0.43 -1.01 2.82; H -0.07 0.47 3.75; N -0.43 0.78 1.69; C -0.66 2.20 1.88; H -1.69 2.38 2.23; H 0.02 2.62 2.65; H -0.52 2.75 0.94; C -2.72 0.52 -0.95; H -3.01 1.40 -1.56; H -3.46 -0.28 -1.13; H -2.78 0.80 0.11; N -1.38 0.08 -1.28; C -1.23 -0.25 -2.69; H -0.17 -0.38 -2.95; H -1.63 0.55 -3.33; H -1.77 -1.19 -2.94; C 2.08 1.97 0.09; H 2.22 1.37 1.00; H 3.00 1.89 -0.52; H 1.97 3.03 0.40; N 0.91 1.53 -0.65; C 0.63 2.40 -1.76; H 1.45 2.38 -2.51; H 0.52 3.45 -1.43; H -0.30 2.10 -2.26; C 1.93 -1.38 0.86; H 2.48 -0.85 1.64; C 1.03 -2.43 1.08; H 0.74 -2.85 2.04; C 0.52 -2.85 -0.19; H 0.08 -3.83 -0.40; C 1.17 -2.06 -1.20; H 1.04 -2.18 -2.27; C 2.05 -1.18 -0.56; H 2.72 -0.47 -1.05; Al -1.70 -2.63 0.22; H -2.38 -2.80 -1.21; H -1.72 -1.22 0.94; H -1.82 -3.85 1.24"}, {"no_barrier": "On the potential the free products can fall together into an intermediate with both the old and the new bonds with no barrier. ωB97X-D3(BJ) single points at 25 places on that approach, from +7 to -87 kJ/mol over those molecules in their lowest spins, show none over 4 kJ/mol, though one between two of them wouldn't show, and that functional and basis tend to bind more than ωB97M-V does."}], "lowest_complexes_found": [{"what": "the reactants' complex", "enthalpy_over_the_free_reactants_at_298_K_kJ_mol": {"ωB97M-V": -126.9, "PW6B95-D3(BJ)": -130.1, "PBE0-D3(BJ)": -123.7, "r²SCAN-D4": -120.7, "range": "9.4 kJ/mol, 7% of their mean size", "signs": "agree"}, "entropy_at_298_K_J_mol_K": -184.4, "parting": ["Ti–C 2.34 Å, order 0.41; summed over that group's 5 donor atoms, 2.07", "Al–H 1.61 Å, order 0.87"], "forming": ["Ti–H 3.36 Å, order 0.10", "Al–C 3.73 Å, order 0.00"], "other_bonds_between_the_two": ["N–Al 2.01 Å, order 0.53"], "charge_on_the_first_reactants_atoms_e": 0.35}, {"what": "an intermediate with both the old and the new bonds", "enthalpy_over_the_free_reactants_at_298_K_kJ_mol": {"ωB97M-V": -15.6, "PW6B95-D3(BJ)": -24.7, "PBE0-D3(BJ)": -31.8, "r²SCAN-D4": -32.4, "range": "16.8 kJ/mol, 64% of their mean size", "signs": "agree"}, "entropy_at_298_K_J_mol_K": -152.5, "parting": ["Ti–C 2.82 Å, order 0.20; summed over that group's 5 donor atoms, 0.41", "Al–H 1.66 Å, order 0.52"], "forming": ["Ti–H 1.86 Å, order 0.45", "Al–C 2.08 Å, order 0.62; summed over that group's 5 donor atoms, 0.91"], "other_bonds_between_the_two": ["Ti–Al 3.13 Å, order 0.25"], "charge_on_the_first_reactants_atoms_e": 0.19}]}], "rates": {"°C": [100, 200, 300, 400], "log10_rate_constant_cm3_per_molecule_and_s": {"ωB97M-V": [-16.6, -16.1, -15.8, -15.5], "PW6B95-D3(BJ)": [-15.7, -14.8, -14.6, -14.5], "PBE0-D3(BJ)": [-15.3, -14.8, -14.7, -14.6], "r²SCAN-D4": [-15.4, -14.5, -14.4, -14.4], "range": [1.3, 1.6, 1.4, 1.1]}, "ωB97M-V_log10_chance_per_collision": [-7.2, -6.8, -6.5, -6.2], "ωB97M-V_limited_at_300_°C_by": "a saddle", "ωB97M-V_tunnelling_factor_at_the_highest_saddle": [1.0, 1.0, 1.0, 1.0]}, "run_times": ["search over shapes, conformers and spins, with the learned potential OrbMol-v2, 2 runs (29 to 38 atoms): 90 to 296 s each on 16 vCPUs (AMD EPYC, Intel Xeon).", "ωB97X-D3(BJ) relaxations and vibrations, and single points in four functionals, in PySCF, 2 runs (29 to 38 atoms): 2,161 to 7,321 s each on 16 vCPUs (AMD EPYC).", "search over shapes, conformers and spins, with the learned potential OrbMol-v2, 2 runs (4 to 13 atoms): 13 to 33 s each on 4 vCPUs (Intel Xeon).", "ωB97X-D3(BJ) relaxations and vibrations, and single points in four functionals, in PySCF, 2 runs (4 to 13 atoms): 15 to 369 s each on 4 vCPUs (AMD EPYC, Intel Xeon).", "search for a reaction's path, with the learned potential OrbMol-v2, 2 runs (42 atoms): 3,426 to 8,515 s each on 16 vCPUs (AMD EPYC).", "ωB97X-D3(BJ) saddle search and vibrations, and single points in four functionals, in PySCF (42 atoms): 23,095 s on 32 vCPUs (Intel Xeon).", "ωB97X-D3(BJ) single points along a path, in PySCF (42 atoms): 1,654 s on 32 vCPUs (AMD EPYC).", "ωB97X-D3(BJ) relaxation of a complex, its vibrations, and single points in four functionals, in PySCF, 2 runs (42 atoms): 9,096 to 9,521 s each on 32 vCPUs (AMD EPYC)."]}